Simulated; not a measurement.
{"material": "amorphous Si₈₁La₁₉ oxynitride with 18% N", "family": "silicate, aluminate and oxynitride glasses", "design": {"Al": 0, "Mg": 0, "Sr": 0, "La": 19, "Y": 0, "Sc": 0, "Ta": 0, "Ti": 0, "nitrogen": 18}, "nominal_atomic_percent": {"Si": 29.48, "La": 6.92, "O": 52.16, "N": 11.45}, "method": "One small cell of this glass, which a learned potential quenched from the melt. r²SCAN in the DFT code relaxed the atoms without spin, in a cell whose volume the potential had set, and HSE06 was run on the result. A gap lies between a cell's highest filled and lowest empty levels at Γ, so tail and defect states count. The formation energy is from the elements' crystals and O₂ and N₂ molecules, with no correction. The quench is many orders of magnitude faster than any real melt's, and the glass has no hydrogen or pores, so a deposited film may be denser or lighter. This composition may crystallise, unmix or lose nitrogen when it is really melted.", "check_against_measurements": "None of these values has been checked against measurements.", "atoms_in_the_cell": {"La": 5, "N": 9, "O": 42, "Si": 24}, "shows_crystalline_order": false, "formation_energy_ev_per_atom": -2.685, "r2scan_gap_ev": 3.577, "hse06_gap_ev": 4.642, "relaxation": {"converged": true, "steps": 10, "energy_change_ev": -0.124, "largest_force_left_ev_per_angstrom": 0.028}, "structure_from_the_learned_potential": {"cubic_cell_side_angstrom": 10.419, "positions_angstrom": {"La": [[4.139, 8.939, 4.706], [2.343, 0.594, 1.643], [8.573, 5.405, 0.254], [5.291, 5.775, 2.464], [1.449, 7.174, 1.715]], "N": [[6.165, 10.226, 4.68], [0.996, 5.445, 5.616], [7.261, 7.301, 9.195], [1.398, 2.544, 5.553], [1.773, 2.88, 1.251], [0.011, 7.632, 6.007], [5.88, 5.326, 10.355], [6.114, 7.611, 5.491], [6.103, 5.409, 7.457]], "O": [[2.853, 7.568, 6.434], [1.926, 1.189, 7.779], [9.368, 3.328, 1.927], [0.92, 4.184, 3.413], [8.262, 5.909, 5.54], [4.468, 7.231, 8.668], [4.479, 3.298, 1.053], [6.246, 9.359, 0.389], [0.067, 9.689, 7.687], [8.317, 9.34, 6.147], [5.157, 8.106, 2.601], [8.102, 8.395, 3.767], [5.65, 3.013, 8.986], [3.541, 9.179, 0.936], [8.205, 7.841, 1.224], [0.483, 1.606, 3.184], [0.785, 0.318, 9.903], [5.226, 2.404, 3.989], [2.536, 9.125, 8.519], [5.834, 4.903, 4.833], [7.524, 3.195, 7.05], [8.824, 9.446, 9.861], [7.464, 1.549, 2.941], [0.379, 9.404, 1.477], [5.078, 0.356, 2.31], [2.544, 0.365, 4.095], [1.487, 3.875, 8.024], [0.202, 10.371, 5.243], [2.177, 7.533, 4.019], [4.925, 3.098, 6.526], [7.02, 3.037, 0.903], [0.527, 5.412, 10.316], [9.53, 5.051, 7.477], [9.042, 1.047, 0.914], [9.968, 6.718, 2.686], [9.93, 2.346, 7.44], [8.658, 3.6, 9.408], [3.034, 5.366, 1.862], [7.534, 5.885, 2.619], [3.333, 4.221, 4.647], [2.986, 4.574, 9.843], [1.892, 6.541, 8.525]], "Si": [[1.689, 4.094, 4.839], [9.916, 9.259, 6.237], [7.555, 8.498, 10.276], [6.039, 1.023, 3.55], [3.012, 7.61, 8.097], [1.351, 10.249, 8.444], [0.522, 3.053, 2.351], [1.606, 5.058, 9.147], [5.061, 9.305, 1.494], [2.976, 4.009, 0.942], [1.114, 2.505, 7.247], [8.912, 3.544, 7.844], [4.804, 3.593, 5.007], [8.454, 7.226, 2.736], [6.051, 3.685, 7.557], [9.793, 5.994, 6.155], [7.176, 8.9, 5.048], [5.749, 3.656, 0.05], [1.172, 1.09, 4.611], [6.62, 6.05, 5.889], [1.547, 7.066, 5.444], [9.897, 10.197, 0.38], [8.192, 2.189, 1.653], [5.901, 6.361, 8.938]]}}, "structure_relaxed_by_dft": {"cubic_cell_side_angstrom": 10.419, "positions_angstrom": {"La": [[4.153, 8.972, 4.748], [2.352, 0.615, 1.652], [8.559, 5.437, 0.249], [5.309, 5.81, 2.518], [1.465, 7.198, 1.713]], "N": [[6.195, 10.211, 4.679], [1.021, 5.438, 5.613], [7.253, 7.322, 9.209], [1.376, 2.535, 5.556], [1.75, 2.904, 1.251], [0.015, 7.609, 5.961], [5.876, 5.346, 10.369], [6.124, 7.596, 5.478], [6.123, 5.408, 7.477]], "O": [[2.849, 7.594, 6.424], [1.899, 1.147, 7.737], [9.354, 3.351, 1.98], [0.95, 4.181, 3.425], [8.262, 5.921, 5.527], [4.464, 7.245, 8.656], [4.458, 3.26, 1.029], [6.239, 9.366, 0.429], [0.061, 9.612, 7.683], [8.31, 9.294, 6.18], [5.124, 8.106, 2.598], [8.138, 8.413, 3.775], [5.671, 3.01, 8.998], [3.524, 9.197, 0.938], [8.257, 7.893, 1.209], [0.485, 1.605, 3.182], [0.767, 0.322, 9.872], [5.237, 2.382, 4.012], [2.51, 9.097, 8.537], [5.849, 4.876, 4.858], [7.521, 3.183, 7.034], [8.793, 9.498, 9.844], [7.461, 1.521, 2.905], [0.359, 9.445, 1.472], [5.036, 0.347, 2.35], [2.528, 0.365, 4.109], [1.473, 3.846, 8.035], [0.2, 10.352, 5.251], [2.208, 7.516, 4.015], [4.924, 3.084, 6.555], [7.014, 3.087, 0.929], [0.545, 5.448, 10.298], [9.535, 5.024, 7.443], [9.066, 1.1, 0.898], [9.986, 6.72, 2.664], [9.917, 2.323, 7.458], [8.635, 3.622, 9.392], [3.053, 5.365, 1.853], [7.534, 5.953, 2.6], [3.351, 4.182, 4.656], [2.992, 4.559, 9.827], [1.903, 6.495, 8.469]], "Si": [[1.702, 4.077, 4.85], [9.909, 9.226, 6.222], [7.549, 8.528, 10.283], [6.055, 1.006, 3.551], [3.004, 7.595, 8.087], [1.324, 10.22, 8.434], [0.513, 3.06, 2.367], [1.611, 5.042, 9.144], [5.036, 9.307, 1.503], [2.972, 4.017, 0.936], [1.093, 2.487, 7.252], [8.898, 3.533, 7.842], [4.828, 3.572, 5.032], [8.477, 7.272, 2.71], [6.063, 3.677, 7.568], [9.796, 5.971, 6.129], [7.192, 8.882, 5.045], [5.736, 3.675, 0.052], [1.154, 1.076, 4.609], [6.627, 6.042, 5.902], [1.565, 7.056, 5.431], [9.882, 10.224, 0.366], [8.192, 2.221, 1.645], [5.901, 6.377, 8.949]]}}, "run_times": ["a learned potential's quench at 7 K/ps in LAMMPS, 4 melts to a run, 4 runs (399 to 401 atoms): 4,328 to 5,704 s each on 4 vCPUs (AMD EPYC).", "a learned potential's quench of 6 small cells in LAMMPS (80 atoms): 199 s on 4 vCPUs (AMD EPYC).", "r²SCAN relaxation, 6 runs (77 to 82 atoms): 31 to 99 s each on 16 vCPUs (AMD EPYC, Intel Xeon).", "r²SCAN single point, 6 runs (77 to 82 atoms): 5 to 8 s each on 16 vCPUs (AMD EPYC, Intel Xeon).", "HSE06 single point, 6 runs (77 to 82 atoms): 12 to 28 s each on 16 vCPUs (AMD EPYC, Intel Xeon)."]}